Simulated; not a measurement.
{"series": "Reactions of Ru(dmbd)(CO)2 in the gas: oxidative addition", "what_changes": "the other molecule", "about": "These values are gathered from the members' own records, and the series may have further members that aren't given here. A pair of members is compared in the methods that have both. The methods disagree on it if two put it in opposite orders, each by more than any stated margin, and it's otherwise too close to tell if one is within that margin. Signs are counted likewise. A percentage is null where the mean size is within the margin. Agreement between methods doesn't show that they're right.", "quantities": [{"quantity": "the reaction's enthalpy at 298 K, in kJ/mol", "methods_and_checks": ["Single points in def2-TZVPD in PySCF, on ωB97X-D3(BJ) structures (or in a few cases ωB97X-V's) that the learned potential OrbMol-v2 proposed, with harmonic thermal terms. Each is one reaction of free molecules in the gas, which was listed by rule, and the pair may react faster in another way. Against measurements on small molecules, ωB97M-V missed three of our five marks. Its reaction enthalpies are off by 7 kJ/mol on average (8%) in 27 cases with no transition metal, which passed, and by 20 (24%) in 14 with one, which missed. Its 16 rates of abstraction are off threefold on average, which passed. Its 12 other rates are off twentyfold, and their changes between like cases by 106%, which missed. The worst are its only two of transition metals: Ti(NMe2)4 with NH3 is ten million times too slow, for no known reason, and Fe(CO)4 with H2, which changes spin, 20,000 times too fast. Its 20 activation energies are off by 7 kJ/mol (42%), which missed. In that order CCSD(T), which lacks that Ti case, is off by 6%, 16%, elevenfold, eightfold and 21%. Four more cases have no calculated rate. Nearly all the rates are of silanes and germanes, and none is of Mo, W, Ru, Rh or Ir, nor of an exchange between centres, a silylation, an addition to an oxo or a transfer of O."], "members": [{"member": "Ru(dmbd)(CO)2 + CH3CH2I → Ru(C2H5)(dmbd)I(CO)2 (dmbd is 2,3-dimethylbutadiene, C6H10)", "note": "Its own record has doubts.", "ωB97M-V": -100.4, "PW6B95-D3(BJ)": -92.5, "PBE0-D3(BJ)": -87.9, "r²SCAN-D4": -92.4}, {"member": "Ru(dmbd)(CO)2 + CH3OH → RuH(CH3O)(dmbd)(CO)2 (dmbd is 2,3-dimethylbutadiene, C6H10)", "note": "Its own record has doubts.", "ωB97M-V": -3.4, "PW6B95-D3(BJ)": 7.6, "PBE0-D3(BJ)": 13.0, "r²SCAN-D4": -11.3}, {"member": "Ru(dmbd)(CO)2 + CH4 → RuH(dmbd)(CH3)(CO)2 (dmbd is 2,3-dimethylbutadiene, C6H10)", "note": "Its own record has doubts.", "ωB97M-V": 27.4, "PW6B95-D3(BJ)": 46.1, "PBE0-D3(BJ)": 35.1, "r²SCAN-D4": 30.9}, {"member": "Ru(dmbd)(CO)2 + Cl2 → Ru(dmbd)Cl2(CO)2 (dmbd is 2,3-dimethylbutadiene, C6H10)", "note": "Its own record has doubts.", "ωB97M-V": -314.9, "PW6B95-D3(BJ)": -297.9, "PBE0-D3(BJ)": -285.9, "r²SCAN-D4": -292.9}, {"member": "Ru(dmbd)(CO)2 + GeH4 → RuH(GeH3)(dmbd)(CO)2 (dmbd is 2,3-dimethylbutadiene, C6H10)", "note": "Its own record has doubts.", "ωB97M-V": -112.4, "PW6B95-D3(BJ)": -100.7, "PBE0-D3(BJ)": -110.3, "r²SCAN-D4": -104.4}, {"member": "Ru(dmbd)(CO)2 + H2 → RuH2(dmbd)(CO)2 (dmbd is 2,3-dimethylbutadiene, C6H10)", "note": "Its own record has doubts.", "ωB97M-V": -57.9, "PW6B95-D3(BJ)": -37.7, "PBE0-D3(BJ)": -51.6, "r²SCAN-D4": -51.2}, {"member": "Ru(dmbd)(CO)2 + H2O → RuH(dmbd)(OH)(CO)2 (dmbd is 2,3-dimethylbutadiene, C6H10)", "note": "Its own record has doubts.", "ωB97M-V": -1.5, "PW6B95-D3(BJ)": 10.0, "PBE0-D3(BJ)": 15.3, "r²SCAN-D4": -8.7}, {"member": "Ru(dmbd)(CO)2 + H2S → RuH(dmbd)(SH)(CO)2 (dmbd is 2,3-dimethylbutadiene, C6H10)", "note": "Its own record has doubts.", "ωB97M-V": -81.9, "PW6B95-D3(BJ)": -69.8, "PBE0-D3(BJ)": -75.5, "r²SCAN-D4": -77.3}, {"member": "Ru(dmbd)(CO)2 + HBr → RuH(dmbd)Br(CO)2 (dmbd is 2,3-dimethylbutadiene, C6H10)", "note": "Its own record has doubts.", "ωB97M-V": -136.9, "PW6B95-D3(BJ)": -123.6, "PBE0-D3(BJ)": -124.5, "r²SCAN-D4": -126.4}, {"member": "Ru(dmbd)(CO)2 + HCl → RuH(dmbd)Cl(CO)2 (dmbd is 2,3-dimethylbutadiene, C6H10)", "note": "Its own record has doubts.", "ωB97M-V": -110.9, "PW6B95-D3(BJ)": -96.8, "PBE0-D3(BJ)": -96.2, "r²SCAN-D4": -102.3}, {"member": "Ru(dmbd)(CO)2 + HF → RuH(dmbd)F(CO)2 (dmbd is 2,3-dimethylbutadiene, C6H10)", "note": "Its own record has doubts.", "ωB97M-V": -40.4, "PW6B95-D3(BJ)": -31.0, "PBE0-D3(BJ)": -20.2, "r²SCAN-D4": -47.8}, {"member": "Ru(dmbd)(CO)2 + HI → RuH(dmbd)I(CO)2 (dmbd is 2,3-dimethylbutadiene, C6H10)", "note": "Its own record has doubts.", "ωB97M-V": -154.8, "PW6B95-D3(BJ)": -143.5, "PBE0-D3(BJ)": -146.6, "r²SCAN-D4": -143.4}, {"member": "Ru(dmbd)(CO)2 + N2H4 → Ru(dmbd)(NH2)2(CO)2 (dmbd is 2,3-dimethylbutadiene, C6H10)", "note": "Its own record has doubts.", "ωB97M-V": -70.6, "PW6B95-D3(BJ)": -67.6, "PBE0-D3(BJ)": -65.2, "r²SCAN-D4": -105.1}, {"member": "Ru(dmbd)(CO)2 + NH3 → RuH(dmbd)(NH2)(CO)2 (dmbd is 2,3-dimethylbutadiene, C6H10)", "note": "Its own record has doubts.", "ωB97M-V": 35.1, "PW6B95-D3(BJ)": 45.0, "PBE0-D3(BJ)": 43.3, "r²SCAN-D4": 22.8}, {"member": "Ru(dmbd)(CO)2 + PH3 → RuH(dmbd)(PH2)(CO)2 (dmbd is 2,3-dimethylbutadiene, C6H10)", "note": "Its own record has doubts.", "ωB97M-V": -81.1, "PW6B95-D3(BJ)": -69.2, "PBE0-D3(BJ)": -80.6, "r²SCAN-D4": -78.7}, {"member": "Ru(dmbd)(CO)2 + Si2H6 → Ru(SiH3)2(dmbd)(CO)2 (dmbd is 2,3-dimethylbutadiene, C6H10)", "note": "Its own record has doubts.", "ωB97M-V": -153.9, "PW6B95-D3(BJ)": -139.0, "PBE0-D3(BJ)": -145.0, "r²SCAN-D4": -133.6}, {"member": "Ru(dmbd)(CO)2 + SiH2Cl2 → Ru(SiH2Cl)(dmbd)Cl(CO)2 (dmbd is 2,3-dimethylbutadiene, C6H10)", "note": "Its own record has doubts.", "ωB97M-V": -76.7, "PW6B95-D3(BJ)": -67.7, "PBE0-D3(BJ)": -65.5, "r²SCAN-D4": -63.5}, {"member": "Ru(dmbd)(CO)2 + SiH2Cl2 → RuH(SiHCl2)(dmbd)(CO)2 (dmbd is 2,3-dimethylbutadiene, C6H10)", "note": "Its own record has doubts.", "ωB97M-V": -134.2, "PW6B95-D3(BJ)": -118.2, "PBE0-D3(BJ)": -132.1, "r²SCAN-D4": -123.8}, {"member": "Ru(dmbd)(CO)2 + SiH4 → RuH(SiH3)(dmbd)(CO)2 (dmbd is 2,3-dimethylbutadiene, C6H10)", "note": "Its own record has doubts.", "ωB97M-V": -112.9, "PW6B95-D3(BJ)": -101.8, "PBE0-D3(BJ)": -112.9, "r²SCAN-D4": -106.3}], "agreement": {"margin": 4.0, "all methods": {"on_each_member's_sign": {"agree": 17, "disagree": 2}, "on_each_pair's_order": {"agree": 153, "disagree": 6, "too_close_to_tell": 12}}, "PW6B95-D3(BJ) against ωB97M-V": {"on_each_member's_sign": {"agree": 17, "disagree": 0, "too_close_to_tell": 2}, "on_each_pair's_order": {"agree": 158, "disagree": 0, "too_close_to_tell": 13}, "mean_difference": 12.3, "mean_absolute_difference_as_percent_of_the_mean_size": 12.9, "mean_absolute_difference_in_changes_between_members_as_percent_of_their_mean_size": 5.2}, "PBE0-D3(BJ) against ωB97M-V": {"on_each_member's_sign": {"agree": 17, "disagree": 0, "too_close_to_tell": 2}, "on_each_pair's_order": {"agree": 163, "disagree": 0, "too_close_to_tell": 8}, "mean_difference": 9.95, "mean_absolute_difference_as_percent_of_the_mean_size": 10.5, "mean_absolute_difference_in_changes_between_members_as_percent_of_their_mean_size": 9.5}, "r²SCAN-D4 against ωB97M-V": {"on_each_member's_sign": {"agree": 17, "disagree": 0, "too_close_to_tell": 2}, "on_each_pair's_order": {"agree": 155, "disagree": 5, "too_close_to_tell": 11}, "mean_difference": 3.52, "mean_absolute_difference_as_percent_of_the_mean_size": 11.4, "mean_absolute_difference_in_changes_between_members_as_percent_of_their_mean_size": 15.9}}}, {"quantity": "the enthalpy of the fastest path's highest saddle over the free reactants at 298 K, in kJ/mol", "methods_and_checks": ["Single points in def2-TZVPD in PySCF, on ωB97X-D3(BJ) structures (or in a few cases ωB97X-V's) that the learned potential OrbMol-v2 proposed, with harmonic thermal terms. Each is one reaction of free molecules in the gas, which was listed by rule, and the pair may react faster in another way. Against measurements on small molecules, ωB97M-V missed three of our five marks. Its reaction enthalpies are off by 7 kJ/mol on average (8%) in 27 cases with no transition metal, which passed, and by 20 (24%) in 14 with one, which missed. Its 16 rates of abstraction are off threefold on average, which passed. Its 12 other rates are off twentyfold, and their changes between like cases by 106%, which missed. The worst are its only two of transition metals: Ti(NMe2)4 with NH3 is ten million times too slow, for no known reason, and Fe(CO)4 with H2, which changes spin, 20,000 times too fast. Its 20 activation energies are off by 7 kJ/mol (42%), which missed. In that order CCSD(T), which lacks that Ti case, is off by 6%, 16%, elevenfold, eightfold and 21%. Four more cases have no calculated rate. Nearly all the rates are of silanes and germanes, and none is of Mo, W, Ru, Rh or Ir, nor of an exchange between centres, a silylation, an addition to an oxo or a transfer of O."], "members": [{"member": "Ru(dmbd)(CO)2 + CH3CH2I → Ru(C2H5)(dmbd)I(CO)2 (dmbd is 2,3-dimethylbutadiene, C6H10)", "note": "Its own record has doubts.", "ωB97M-V": 54.1, "PW6B95-D3(BJ)": 43.3, "PBE0-D3(BJ)": 46.2, "r²SCAN-D4": 39.5}, {"member": "Ru(dmbd)(CO)2 + CH3OH → RuH(CH3O)(dmbd)(CO)2 (dmbd is 2,3-dimethylbutadiene, C6H10)", "note": "Its own record has doubts.", "ωB97M-V": 76.6, "PW6B95-D3(BJ)": 89.1, "PBE0-D3(BJ)": 83.5, "r²SCAN-D4": 64.3}, {"member": "Ru(dmbd)(CO)2 + CH4 → RuH(dmbd)(CH3)(CO)2 (dmbd is 2,3-dimethylbutadiene, C6H10)", "note": "Its own record has doubts.", "ωB97M-V": 52.0, "PW6B95-D3(BJ)": 69.9, "PBE0-D3(BJ)": 56.5, "r²SCAN-D4": 55.7}, {"member": "Ru(dmbd)(CO)2 + H2 → RuH2(dmbd)(CO)2 (dmbd is 2,3-dimethylbutadiene, C6H10)", "note": "Its own record has doubts.", "ωB97M-V": -54.1, "PW6B95-D3(BJ)": -35.1, "PBE0-D3(BJ)": -50.3, "r²SCAN-D4": -51.8}, {"member": "Ru(dmbd)(CO)2 + H2O → RuH(dmbd)(OH)(CO)2 (dmbd is 2,3-dimethylbutadiene, C6H10)", "note": "Its own record has doubts.", "ωB97M-V": 89.1, "PW6B95-D3(BJ)": 101.5, "PBE0-D3(BJ)": 96.8, "r²SCAN-D4": 79.7}, {"member": "Ru(dmbd)(CO)2 + H2S → RuH(dmbd)(SH)(CO)2 (dmbd is 2,3-dimethylbutadiene, C6H10)", "note": "Its own record has doubts.", "ωB97M-V": -38.6, "PW6B95-D3(BJ)": -29.3, "PBE0-D3(BJ)": -40.4, "r²SCAN-D4": -41.6}, {"member": "Ru(dmbd)(CO)2 + HCl → RuH(dmbd)Cl(CO)2 (dmbd is 2,3-dimethylbutadiene, C6H10)", "note": "Its own record has doubts.", "ωB97M-V": -31.3, "PW6B95-D3(BJ)": -23.5, "PBE0-D3(BJ)": -31.5, "r²SCAN-D4": -37.0}, {"member": "Ru(dmbd)(CO)2 + HF → RuH(dmbd)F(CO)2 (dmbd is 2,3-dimethylbutadiene, C6H10)", "note": "Its own record has doubts.", "ωB97M-V": 69.3, "PW6B95-D3(BJ)": 81.3, "PBE0-D3(BJ)": 79.7, "r²SCAN-D4": 59.4}, {"member": "Ru(dmbd)(CO)2 + NH3 → RuH(dmbd)(NH2)(CO)2 (dmbd is 2,3-dimethylbutadiene, C6H10)", "note": "Its own record has doubts.", "ωB97M-V": 76.9, "PW6B95-D3(BJ)": 86.5, "PBE0-D3(BJ)": 75.2, "r²SCAN-D4": 60.5}, {"member": "Ru(dmbd)(CO)2 + PH3 → RuH(dmbd)(PH2)(CO)2 (dmbd is 2,3-dimethylbutadiene, C6H10)", "note": "Its own record has doubts.", "ωB97M-V": -45.8, "PW6B95-D3(BJ)": -34.8, "PBE0-D3(BJ)": -48.8, "r²SCAN-D4": -47.3}, {"member": "Ru(dmbd)(CO)2 + SiH2Cl2 → Ru(SiH2Cl)(dmbd)Cl(CO)2 (dmbd is 2,3-dimethylbutadiene, C6H10)", "note": "Its own record has doubts.", "ωB97M-V": -9.6, "PW6B95-D3(BJ)": -9.3, "PBE0-D3(BJ)": -9.2, "r²SCAN-D4": -4.6}], "agreement": {"margin": 4.0, "all methods": {"on_each_member's_sign": {"agree": 11, "disagree": 0}, "on_each_pair's_order": {"agree": 49, "disagree": 1, "too_close_to_tell": 5}}, "PW6B95-D3(BJ) against ωB97M-V": {"on_each_member's_sign": {"agree": 11, "disagree": 0}, "on_each_pair's_order": {"agree": 52, "disagree": 0, "too_close_to_tell": 3}, "mean_difference": 9.18, "mean_absolute_difference_as_percent_of_the_mean_size": 20.5, "mean_absolute_difference_in_changes_between_members_as_percent_of_their_mean_size": 13.3}, "PBE0-D3(BJ) against ωB97M-V": {"on_each_member's_sign": {"agree": 11, "disagree": 0}, "on_each_pair's_order": {"agree": 50, "disagree": 1, "too_close_to_tell": 4}, "mean_difference": 1.74, "mean_absolute_difference_as_percent_of_the_mean_size": 8.1, "mean_absolute_difference_in_changes_between_members_as_percent_of_their_mean_size": 9.7}, "r²SCAN-D4 against ωB97M-V": {"on_each_member's_sign": {"agree": 11, "disagree": 0}, "on_each_pair's_order": {"agree": 51, "disagree": 0, "too_close_to_tell": 4}, "mean_difference": -5.62, "mean_absolute_difference_as_percent_of_the_mean_size": 14.0, "mean_absolute_difference_in_changes_between_members_as_percent_of_their_mean_size": 13.6}}}]}